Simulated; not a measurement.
{"material": "Pmmn Cu₃Sn(100) on I-42d CuGaTe₂(110)", "family": "metals on semiconductors and insulators", "design": {"substrate": "CuGaTe2", "film": "Cu3Sn", "fit": 1}, "method": "One abrupt interface between two stoichiometric slabs in vacuum, at 0 K, with the film strained to the substrate. Indices are on the axes of each space group's standard setting. Each crystal was relaxed beforehand in r²SCAN+rVV10 in VASP. The learned potential PET-MAD ranked its faces and endings, and with D3 chose the arrangement, and but for magnetic metals and some other magnets set the film's thinning and inner displacements and each slab's far face, which DFT holds as they are. r²SCAN+rVV10 in our DFT code (PAW, 480 eV, dipole correction) relaxed up to 6 Å on each side of the interface, and the same atoms of each slab alone, for up to three pairs of endings. The values are those of the pair with the highest work of separation less the cost of its two cuts, which is the potential's less what the bare slabs gain in DFT. Band edges are those of the unstrained bulk crystals in HSE06, plus any spin–orbit shift from r²SCAN in VASP, lined up by the atoms' potentials in each slab's middle, and followed to the interface along any field there.", "check_against_measurements": {"summary": "The barriers were compared with published measurements on 249 pairs, whatever face was measured and with a pair's two barriers related by its measured gap, and were 0.45 eV off for electrons and 0.53 for holes (root mean square), with the largest misses on wide gaps. Their differences between two substrates under one metal beat predicting none, though for electrons only narrowly without the gaps of over 5 eV, but those between two metals on one substrate didn't: they were 0.44 eV off against 0.38, though 70% of those measured at 0.2 eV or more had the right sign. The works were compared with those of 62 pairs, mostly from liquid drops on ceramics or glass and then raised by 28% (the median by which the solid metals' calculated surface energies exceed their liquids' measured surface tensions), and were 0.76 J/m² too high on average, most of all on nitrides, SiC and diamond, and their differences were worse than predicting none (1.04 against 0.54 J/m²). The dipole is unchecked. Where two metals' barriers were calculated to differ by 0.65 eV or more, the measured difference was typically a third of that, so a ranking of metals is the calculation's, and may not hold in real contacts. The 25 electron barriers that were calculated at 0.6 eV or less, with 1.5 eV or more for holes, were 0.5 eV too low on average. About a fifth of the library was added after this comparison: most of its magnets, ordered alloys and semimetals, every crystal of over 24 atoms, and those with Pr, Nd or a noble gas. Eleven electron barriers with those metals, seven of them Cr's, were then 0.77 eV off, or 0.43 without Cr on BN, which was 2.2 eV too low. Three more were stopped unfinished.", "properties": {"electron barrier": {"bar": "missed, with an error in a change of substrate of 0.63 eV, against a bar of 0.40 and 1.31 for predicting no change", "least_change_taken_as_resolved": "0.65 eV"}, "hole barrier": {"bar": "missed, with an error in a change of substrate of 0.80 eV, against a bar of 0.40 and 1.71 for predicting no change", "least_change_taken_as_resolved": "0.8 eV"}}, "failed": {"a barrier's change between two metals on one substrate": "an error of 0.44 eV, against a bar of 0.40 and 0.38 for predicting no change", "work of separation": "an error in a change of 1.04 J/m², against a bar of 0.45 and 0.54 for predicting no change"}}, "known_limit": "Against measurements of liquid metals on crystals with a gap, this method's works of separation did worse than predicting no change. They are those of ideal, clean faces, and can be many times the measured ones, above all on diamond, SiC and nitrides. Our DFT code often warns that a k-mesh, which is shifted off Γ, lacks the crystal's symmetry. For 107 bulk crystals with that warning, the HSE06 gaps were within 0.1 eV of VASP's. Its effect on the slabs is untested.", "warnings": ["Nothing tests how far the two crystals would react in time, or whether this interface could be grown. Other faces, endings or oxygen contents can give very different values."], "substrate": {"formula": "CuGaTe2", "space_group": "I-42d", "lattice_lengths_A": [6.003, 6.003, 11.971], "face": "(110)", "cells_in_the_ending": 1, "outer_planes_before_relaxing": "CuGaTe₂, CuGaTe₂ at 2.2 Å", "on_the_relaxed_bare_face": "each element's outermost atom lies at a depth of 0.0 Å for Te, 0.9 Å for Ga and 0.9 Å for Cu", "hse06_gap_eV": 1.2, "r2scan_rvv10_gap_without_spin_orbit_coupling_eV": 0.78, "spin_orbit_coupling_included": true, "bare_ionisation_energy_eV": 4.98, "bare_electron_affinity_eV": 3.78}, "film": {"formula": "Cu3Sn", "space_group": "Pmmn", "lattice_lengths_A": [4.282, 5.459, 4.757], "face": "(100)", "cells_in_the_ending": 1, "outer_planes_before_relaxing": "Cu₃Sn, Cu₃Sn at 2.1 Å", "on_the_relaxed_bare_face": "each element's outermost atom lies at a depth of 0.0 Å for Sn and 0.3 Å for Cu", "note": "The lattice lengths are the unstrained crystal's, and the bare levels the strained film's.", "bare_work_function_eV": 4.74}, "fit": "4 cells of Cu₃Sn(100) on 2 of CuGaTe₂(110), with [011] along [1-11], in 101.6 Å² and 184 atoms; the film is strained by +1.9% and −4.0% in the plane and +1.4% along its normal", "values": {"electron_barrier_eV": 0.66, "hole_barrier_eV": 0.54, "work_of_separation_J_per_m2": 0.81, "shortest_distance_across_A": 2.44, "interface_dipole_eV": 0.3}, "standard_errors": {}, "definitions": {"electron_barrier_eV": "The substrate's conduction edge less the Fermi level.", "hole_barrier_eV": "The Fermi level less the substrate's valence edge.", "work_of_separation_J_per_m2": "The energy to part the interface into two relaxed slabs, with the film still strained.", "shortest_distance_across_A": "The shortest distance between an atom of the substrate and one of the film.", "interface_dipole_eV": "How far joining raises the film's levels against the substrate's, from where a common vacuum level puts them."}, "search": ["the learned potential PET-MAD, with D3's dispersion, relaxed 32 placings, and has a work of separation of 0.96 J/m² for this one", "CuGaTe₂ ends, before relaxing and in one cell of its face, in CuGaTe₂, CuGaTe₂ at 2.2 Å", "Cu₃Sn ends, before relaxing and in one cell of its face, in Cu₃Sn, Cu₃Sn at 2.1 Å"], "other_endings": [], "bonding": "shortest distance across 2.44 Å (Cu–Cu, the film's atom first); contacts within 1.17 times their covalent radii and 0.7 Å of both atoms' shortest: Cu–Cu 3.9 per nm² at 2.44–2.87 Å, Cu–Ga 3.9 per nm² at 2.46–2.86 Å, Sn–Cu 2.0 per nm² at 2.58–2.67 Å, Sn–Ga 1.0 per nm² at 2.63 Å, Cu–Te 6.9 per nm² at 2.67–3.08 Å, Sn–Te 2.0 per nm² at 2.91–3.04 Å", "structure": {"cell_A": [[7.338, 0.0, 0.0], [2.484, 13.85, 0.0], [0.0, 0.0, 48.0]], "symbols": "Te Cu Ga Te Te Cu Ga Te Te Cu Ga Te Te Cu Ga Te Te Cu Ga Te Te Cu Ga Te Te Cu Ga Te Te Cu Ga Te Te Cu Ga Te Te Cu Ga Te Te Cu Ga Te Te Cu Ga Te Te Cu Ga Te Te Cu Ga Te Te Cu Ga Te Te Cu Ga Te Te Cu Ga Te Te Cu Ga Te Te Cu Ga Te Te Cu Ga Te Te Cu Ga Te Te Cu Ga Te Cu Cu Cu Sn Cu Cu Cu Sn Cu Cu Cu Sn Cu Cu Cu Sn Cu Cu Cu Sn Cu Cu Cu Sn Cu Cu Cu Sn Cu Cu Cu Sn Cu Cu Cu Sn Cu Cu Cu Sn Cu Cu Cu Sn Cu Cu Cu Sn Cu Cu Cu Sn Cu Cu Cu Sn Cu Cu Cu Sn Cu Cu Cu Sn Cu Cu Cu Sn Cu Cu Cu Sn Cu Cu Cu Sn Cu Cu Cu Sn Cu Cu Cu Sn Cu Cu Cu Sn Cu Cu Cu Sn Cu Cu Cu Sn", "substrate_atoms": 88, "positions_from_the_learned_potential_A": [[7.25, 2.7, 6.81], [2.1, 3.82, 7.51], [6.86, 0.21, 7.48], [2.34, 6.11, 6.53], [3.66, 2.52, 8.98], [1.43, 6.84, 8.83], [6.1, 3.53, 9.01], [6.24, 6.15, 9.07], [2.49, 6.08, 11.06], [7.34, 0.01, 11.12], [2.46, 3.44, 11.13], [7.3, 2.58, 11.18], [6.1, 6.02, 13.2], [6.12, 3.46, 13.25], [3.67, -0.0, 13.25], [3.7, 2.64, 13.3], [7.37, 2.64, 15.32], [2.46, 3.46, 15.37], [0.0, 0.0, 15.37], [2.43, 6.02, 15.42], [3.65, 2.56, 17.44], [3.67, -0.0, 17.49], [6.12, 3.46, 17.49], [6.16, 6.1, 17.54], [2.49, 6.1, 19.57], [0.0, 0.0, 19.62], [2.46, 3.46, 19.62], [7.32, 2.56, 19.67], [6.1, 6.02, 21.69], [6.12, 3.46, 21.74], [3.67, -0.0, 21.74], [3.7, 2.64, 21.79], [7.37, 2.6, 23.8], [2.42, 3.48, 23.81], [9.8, 13.81, 23.89], [2.47, 6.03, 23.91], [3.55, 2.61, 25.91], [1.33, 7.0, 25.97], [6.02, 3.42, 25.89], [6.3, 6.01, 26.0], [2.69, 6.36, 28.1], [9.7, 13.73, 28.32], [2.37, 3.71, 28.04], [7.23, 2.53, 28.09], [4.82, 9.63, 6.81], [7.01, 10.75, 7.51], [4.43, 7.13, 7.48], [7.25, 13.03, 6.53], [8.57, 9.44, 8.98], [6.34, 13.76, 8.83], [3.67, 10.45, 9.01], [3.81, 13.07, 9.07], [7.4, 13.01, 11.06], [4.91, 6.94, 11.12], [7.37, 10.37, 11.13], [4.88, 9.5, 11.18], [3.68, 12.94, 13.2], [3.7, 10.39, 13.25], [8.58, 6.92, 13.25], [8.62, 9.56, 13.3], [4.95, 9.56, 15.32], [7.37, 10.39, 15.37], [4.91, 6.92, 15.37], [7.35, 12.94, 15.42], [8.56, 9.48, 17.44], [8.58, 6.92, 17.49], [3.7, 10.39, 17.49], [3.73, 13.02, 17.54], [7.4, 13.02, 19.57], [4.91, 6.92, 19.62], [7.37, 10.39, 19.62], [4.89, 9.48, 19.67], [3.68, 12.94, 21.69], [3.7, 10.39, 21.74], [8.58, 6.92, 21.74], [8.62, 9.56, 21.79], [5.0, 9.57, 23.74], [7.41, 10.39, 23.88], [4.95, 6.94, 23.88], [7.3, 12.95, 23.94], [8.59, 9.53, 25.98], [3.51, 0.07, 25.9], [3.7, 10.4, 25.87], [3.63, 13.02, 26.15], [7.06, 12.99, 28.03], [5.28, 6.51, 28.29], [7.62, 10.3, 28.39], [5.21, 9.19, 27.62], [4.14, 1.53, 41.1], [6.67, 0.74, 41.12], [1.4, 2.45, 41.14], [6.2, 3.33, 41.47], [0.8, 1.05, 39.03], [5.64, 1.94, 39.04], [7.69, 3.56, 39.05], [8.49, 13.14, 39.03], [4.12, 1.53, 36.9], [6.61, 0.74, 36.88], [1.37, 2.5, 36.88], [6.18, 3.36, 36.85], [0.79, 1.09, 34.71], [5.61, 1.89, 34.73], [7.8, 3.58, 34.7], [8.54, 13.13, 34.73], [4.18, 1.5, 32.55], [6.69, 0.83, 32.63], [1.42, 2.52, 32.5], [6.15, 3.41, 32.6], [0.92, 1.04, 30.38], [5.75, 1.95, 30.44], [7.72, 3.64, 30.46], [8.69, 13.11, 30.59], [1.09, 4.99, 41.1], [3.62, 4.2, 41.12], [5.69, 5.92, 41.14], [3.16, 6.79, 41.47], [5.09, 4.51, 39.03], [2.59, 5.41, 39.04], [4.65, 7.02, 39.05], [2.96, 2.75, 39.03], [1.07, 4.99, 36.9], [3.56, 4.2, 36.88], [5.66, 5.96, 36.88], [3.13, 6.82, 36.85], [4.98, 4.59, 34.72], [2.51, 5.31, 34.74], [4.73, 7.08, 34.73], [2.99, 2.71, 34.71], [0.96, 5.04, 32.53], [3.48, 4.15, 32.53], [5.67, 6.01, 32.59], [3.07, 6.77, 32.65], [4.99, 4.63, 30.46], [2.4, 5.31, 30.51], [4.56, 7.12, 30.54], [3.14, 2.64, 30.31], [5.38, 8.46, 41.1], [7.91, 7.67, 41.12], [2.65, 9.38, 41.14], [7.45, 10.26, 41.47], [2.04, 7.97, 39.03], [6.88, 8.87, 39.04], [8.94, 10.48, 39.05], [7.25, 6.21, 39.03], [5.36, 8.46, 36.9], [7.85, 7.66, 36.88], [2.61, 9.42, 36.88], [7.42, 10.28, 36.85], [1.95, 8.02, 34.73], [6.8, 8.77, 34.74], [9.04, 10.52, 34.77], [7.26, 6.18, 34.73], [5.3, 8.52, 32.5], [7.77, 7.61, 32.5], [2.59, 9.34, 32.58], [7.43, 10.25, 32.67], [1.98, 7.93, 30.36], [6.89, 8.89, 30.43], [8.92, 10.44, 30.47], [7.12, 6.25, 30.19], [2.33, 11.92, 41.1], [4.86, 11.13, 41.12], [6.94, 12.84, 41.14], [4.4, 13.72, 41.47], [6.33, 11.43, 39.03], [3.84, 12.33, 39.04], [3.4, 0.1, 39.05], [4.2, 9.68, 39.03], [2.32, 11.92, 36.9], [4.8, 11.13, 36.88], [6.9, 12.89, 36.88], [4.37, 13.74, 36.85], [6.29, 11.49, 34.73], [3.83, 12.28, 34.73], [3.52, 0.14, 34.71], [4.22, 9.67, 34.7], [2.38, 11.82, 32.67], [4.83, 11.11, 32.53], [6.94, 12.87, 32.59], [4.42, 13.72, 32.55], [6.34, 11.44, 30.49], [3.88, 12.36, 30.3], [3.54, 0.06, 30.33], [4.11, 9.76, 30.25]], "relaxed_positions_A": [[7.25, 2.7, 6.81], [2.1, 3.82, 7.51], [6.86, 0.21, 7.48], [2.34, 6.11, 6.53], [3.66, 2.52, 8.98], [1.43, 6.84, 8.83], [6.1, 3.53, 9.01], [6.24, 6.15, 9.07], [2.49, 6.08, 11.06], [7.34, 0.01, 11.12], [2.46, 3.44, 11.13], [7.3, 2.58, 11.18], [6.1, 6.02, 13.2], [6.12, 3.46, 13.25], [3.67, 0.0, 13.25], [3.7, 2.64, 13.3], [7.37, 2.64, 15.32], [2.46, 3.46, 15.37], [0.0, 0.0, 15.37], [2.43, 6.02, 15.42], [3.65, 2.56, 17.44], [3.67, 0.0, 17.49], [6.12, 3.46, 17.49], [6.16, 6.1, 17.54], [2.49, 6.1, 19.57], [0.0, 0.0, 19.62], [2.46, 3.46, 19.62], [7.32, 2.56, 19.67], [6.1, 6.02, 21.69], [6.12, 3.46, 21.74], [3.67, 0.0, 21.74], [3.7, 2.64, 21.79], [7.36, 2.6, 23.79], [2.42, 3.49, 23.81], [9.8, 13.82, 23.88], [2.48, 6.04, 23.9], [3.53, 2.64, 25.92], [1.34, 7.03, 25.93], [6.03, 3.4, 25.9], [6.33, 6.0, 26.0], [2.72, 6.41, 28.07], [9.74, 13.7, 28.29], [2.39, 3.75, 28.08], [7.26, 2.51, 28.09], [4.82, 9.63, 6.81], [7.01, 10.75, 7.51], [4.43, 7.13, 7.48], [7.25, 13.03, 6.53], [8.57, 9.44, 8.98], [6.34, 13.76, 8.83], [3.67, 10.45, 9.01], [3.81, 13.07, 9.07], [7.4, 13.01, 11.06], [4.91, 6.94, 11.12], [7.37, 10.37, 11.13], [4.88, 9.5, 11.18], [3.68, 12.94, 13.2], [3.7, 10.39, 13.25], [8.58, 6.92, 13.25], [8.62, 9.56, 13.3], [4.95, 9.56, 15.32], [7.37, 10.39, 15.37], [4.91, 6.92, 15.37], [7.35, 12.94, 15.42], [8.56, 9.48, 17.44], [8.58, 6.92, 17.49], [3.7, 10.39, 17.49], [3.73, 13.02, 17.54], [7.4, 13.02, 19.57], [4.91, 6.92, 19.62], [7.37, 10.39, 19.62], [4.89, 9.48, 19.67], [3.68, 12.94, 21.69], [3.7, 10.39, 21.74], [8.58, 6.92, 21.74], [8.62, 9.56, 21.79], [5.0, 9.57, 23.72], [7.4, 10.4, 23.89], [4.97, 6.93, 23.89], [7.31, 12.96, 23.92], [8.58, 9.56, 25.99], [3.51, 0.1, 25.87], [3.71, 10.39, 25.85], [3.65, 13.02, 26.11], [7.08, 13.01, 27.99], [5.29, 6.42, 28.3], [7.59, 10.34, 28.4], [5.22, 9.17, 27.59], [4.13, 1.53, 41.16], [6.66, 0.74, 41.18], [1.39, 2.45, 41.2], [6.19, 3.33, 41.53], [0.79, 1.05, 39.1], [5.63, 1.94, 39.11], [7.68, 3.56, 39.11], [8.48, 13.14, 39.09], [4.11, 1.53, 36.96], [6.6, 0.74, 36.94], [1.36, 2.5, 36.95], [6.17, 3.36, 36.91], [0.77, 1.1, 34.76], [5.62, 1.87, 34.76], [7.81, 3.57, 34.75], [8.54, 13.12, 34.77], [4.16, 1.5, 32.59], [6.67, 0.82, 32.63], [1.41, 2.51, 32.51], [6.15, 3.41, 32.64], [0.93, 1.03, 30.38], [5.76, 1.96, 30.46], [7.72, 3.64, 30.47], [8.69, 13.11, 30.57], [1.08, 4.99, 41.16], [3.61, 4.2, 41.18], [5.68, 5.92, 41.2], [3.15, 6.79, 41.53], [5.08, 4.51, 39.1], [2.58, 5.41, 39.11], [4.64, 7.02, 39.11], [2.95, 2.75, 39.09], [1.06, 4.99, 36.96], [3.55, 4.2, 36.94], [5.65, 5.96, 36.95], [3.12, 6.82, 36.91], [4.98, 4.58, 34.74], [2.53, 5.31, 34.78], [4.75, 7.07, 34.78], [2.99, 2.71, 34.78], [0.97, 5.04, 32.54], [3.45, 4.15, 32.55], [5.69, 6.02, 32.63], [3.09, 6.78, 32.66], [5.01, 4.62, 30.53], [2.44, 5.3, 30.48], [4.58, 7.09, 30.54], [3.15, 2.62, 30.32], [5.37, 8.46, 41.16], [7.9, 7.67, 41.18], [2.64, 9.38, 41.2], [7.44, 10.26, 41.53], [2.03, 7.97, 39.1], [6.87, 8.87, 39.11], [8.93, 10.48, 39.11], [7.24, 6.21, 39.09], [5.35, 8.46, 36.96], [7.84, 7.66, 36.94], [2.6, 9.42, 36.95], [7.41, 10.28, 36.91], [1.95, 8.03, 34.76], [6.81, 8.77, 34.78], [9.04, 10.51, 34.81], [7.28, 6.18, 34.78], [5.32, 8.51, 32.5], [7.8, 7.62, 32.5], [2.6, 9.35, 32.57], [7.43, 10.24, 32.69], [2.0, 7.93, 30.31], [6.92, 8.88, 30.43], [8.93, 10.45, 30.45], [7.13, 6.25, 30.22], [2.32, 11.92, 41.16], [4.85, 11.13, 41.18], [6.93, 12.84, 41.2], [4.39, 13.72, 41.53], [6.32, 11.43, 39.1], [3.82, 12.33, 39.11], [3.39, 0.1, 39.11], [4.19, 9.68, 39.09], [2.3, 11.92, 36.96], [4.79, 11.13, 36.94], [6.89, 12.89, 36.95], [4.36, 13.74, 36.91], [6.28, 11.48, 34.76], [3.83, 12.27, 34.79], [3.5, 0.12, 34.76], [4.22, 9.66, 34.74], [2.37, 11.83, 32.69], [4.8, 11.11, 32.54], [6.93, 12.87, 32.6], [4.39, 13.72, 32.57], [6.32, 11.41, 30.51], [3.87, 12.34, 30.32], [3.52, 0.01, 30.3], [4.12, 9.74, 30.22]], "largest_force_eV_per_A": 0.023}, "run_times": ["structure search with the learned potential PET-MAD and D3 (184 atoms): 294 s on 16 vCPUs (Intel Xeon).", "r²SCAN+rVV10 potentials and edges of a bulk crystal in our DFT code (8 atoms): 8 s on 16 vCPUs (AMD EPYC).", "HSE06 band edges of a bulk crystal in our DFT code (8 atoms): 24 s on 16 vCPUs (Intel Xeon).", "r²SCAN+rVV10 relaxation of a slab in our DFT code, 3 runs (88 to 184 atoms): 127 to 733 s each on 16 vCPUs (AMD EPYC, Intel Xeon).", "r²SCAN+rVV10 single point of a slab in our DFT code (184 atoms): 350 s on 60 vCPUs (Intel Xeon).", "r²SCAN+rVV10 single point of a slab in our DFT code, 2 runs (88 to 96 atoms): 137 to 187 s each on 16 vCPUs (AMD EPYC)."]}